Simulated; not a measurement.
{"series": "Diffusion of Se along grain boundaries of Rh (fcc)", "what_changes": "the boundary", "about": "These values are gathered from the members' own records, and the series may have further members that aren't given here. A pair of members is compared in the methods that have both. The methods disagree on it if two put it in opposite orders, each by more than any stated margin, and it's otherwise too close to tell if one is within that margin. Signs are counted likewise. A percentage is null where the mean size is within the margin. Agreement between methods doesn't show that they're right.", "quantities": [{"quantity": "activation energy in the easiest direction, in eV", "methods_and_checks": ["r²SCAN forms and saddles in the DFT code, from a learned potential's search, with the other methods as single points on those structures, scaled to their own lattices. They're at 0 K, with one defect in a small periodic cell. Each activation energy counts from the lowest state in its own cell, so a boundary that binds the mover can have a higher one than the crystal and still carry more. H, B, C, N and O were made to travel only as interstitials. This sort missed its lab check, of activation energies in metals. Differences between guests in one metal were off by 0.41 eV, or 148% of their measured size. Differences between metals' self-diffusion were off by 0.50 eV, or 54% of their measured size. Most guests' measurements are of the triple product, which includes segregation, and were compared with the route's top over the guest in the perfect crystal. The median of three of our higher-energy boundaries stood for a polycrystal. Each was taken in its easiest direction, though a real polycrystal needs the harder ones too."], "members": [{"member": "Σ11 (113)[1-10] symmetric tilt boundary", "r²SCAN": 2.31, "PBEsol": 2.58, "RPBE": 2.13}, {"member": "Σ5 (210)[001] symmetric tilt boundary", "r²SCAN": 1.36, "PBEsol": 1.48, "RPBE": 1.24}, {"member": "Σ5 (310)[001] symmetric tilt boundary", "note": "For Se as an interstitial, or on a site beside an interstitial Rh atom, at the boundary: its highest hop along [001] moves 6 atoms at once, by 8.9 Å in all, in a cell only 9.7 Å wide, so its barrier may depend on that width.", "r²SCAN": 1.4, "PBEsol": 1.61, "RPBE": 1.31}], "agreement": {"margin": 0.05, "all methods": {"on_each_member's_sign": {"agree": 3, "disagree": 0}, "on_each_pair's_order": {"agree": 2, "disagree": 0, "too_close_to_tell": 1}}, "PBEsol against r²SCAN": {"on_each_member's_sign": {"agree": 3, "disagree": 0}, "on_each_pair's_order": {"agree": 2, "disagree": 0, "too_close_to_tell": 1}, "mean_difference": 0.2, "mean_absolute_difference_as_percent_of_the_mean_size": 11.8, "mean_absolute_difference_in_changes_between_members_as_percent_of_their_mean_size": 15.8}, "RPBE against r²SCAN": {"on_each_member's_sign": {"agree": 3, "disagree": 0}, "on_each_pair's_order": {"agree": 2, "disagree": 0, "too_close_to_tell": 1}, "mean_difference": -0.13, "mean_absolute_difference_as_percent_of_the_mean_size": 7.7, "mean_absolute_difference_in_changes_between_members_as_percent_of_their_mean_size": 9.5}}}, {"quantity": "segregation energy of the lowest state, in eV (negative where it's bound)", "methods_and_checks": ["r²SCAN forms and saddles in the DFT code, from a learned potential's search, with the other methods as single points on those structures, scaled to their own lattices. They're at 0 K, with one defect in a small periodic cell. Each activation energy counts from the lowest state in its own cell, so a boundary that binds the mover can have a higher one than the crystal and still carry more. H, B, C, N and O were made to travel only as interstitials. This sort missed its lab check, of activation energies in metals. Differences between guests in one metal were off by 0.41 eV, or 148% of their measured size. Differences between metals' self-diffusion were off by 0.50 eV, or 54% of their measured size. Most guests' measurements are of the triple product, which includes segregation, and were compared with the route's top over the guest in the perfect crystal. The median of three of our higher-energy boundaries stood for a polycrystal. Each was taken in its easiest direction, though a real polycrystal needs the harder ones too."], "members": [{"member": "Σ11 (113)[1-10] symmetric tilt boundary", "r²SCAN": -0.62, "PBEsol": -0.61, "RPBE": -0.55}, {"member": "Σ5 (210)[001] symmetric tilt boundary", "r²SCAN": -1.52, "PBEsol": -1.51, "RPBE": -1.35}, {"member": "Σ5 (310)[001] symmetric tilt boundary", "note": "For Se as an interstitial, or on a site beside an interstitial Rh atom, at the boundary: its highest hop along [001] moves 6 atoms at once, by 8.9 Å in all, in a cell only 9.7 Å wide, so its barrier may depend on that width.", "r²SCAN": -1.35, "PBEsol": -1.3, "RPBE": -1.18}], "agreement": {"margin": 0.05, "all methods": {"on_each_member's_sign": {"agree": 3, "disagree": 0}, "on_each_pair's_order": {"agree": 3, "disagree": 0}}, "PBEsol against r²SCAN": {"on_each_member's_sign": {"agree": 3, "disagree": 0}, "on_each_pair's_order": {"agree": 3, "disagree": 0}, "mean_difference": 0.0233, "mean_absolute_difference_as_percent_of_the_mean_size": 2.0, "mean_absolute_difference_in_changes_between_members_as_percent_of_their_mean_size": 4.4}, "RPBE against r²SCAN": {"on_each_member's_sign": {"agree": 3, "disagree": 0}, "on_each_pair's_order": {"agree": 3, "disagree": 0}, "mean_difference": 0.137, "mean_absolute_difference_as_percent_of_the_mean_size": 11.7, "mean_absolute_difference_in_changes_between_members_as_percent_of_their_mean_size": 11.1}}}, {"quantity": "activation energy in the easiest direction less the perfect crystal's, in eV", "methods_and_checks": ["r²SCAN forms and saddles in the DFT code, from a learned potential's search, with the other methods as single points on those structures, scaled to their own lattices. They're at 0 K, with one defect in a small periodic cell. Each activation energy counts from the lowest state in its own cell, so a boundary that binds the mover can have a higher one than the crystal and still carry more. H, B, C, N and O were made to travel only as interstitials. This sort missed its lab check, of activation energies in metals. Differences between guests in one metal were off by 0.41 eV, or 148% of their measured size. Differences between metals' self-diffusion were off by 0.50 eV, or 54% of their measured size. Most guests' measurements are of the triple product, which includes segregation, and were compared with the route's top over the guest in the perfect crystal. The median of three of our higher-energy boundaries stood for a polycrystal. Each was taken in its easiest direction, though a real polycrystal needs the harder ones too."], "members": [{"member": "Σ11 (113)[1-10] symmetric tilt boundary", "r²SCAN": -0.31, "PBEsol": -0.45, "RPBE": -0.35}, {"member": "Σ5 (210)[001] symmetric tilt boundary", "r²SCAN": -1.27, "PBEsol": -1.55, "RPBE": -1.24}, {"member": "Σ5 (310)[001] symmetric tilt boundary", "note": "For Se as an interstitial, or on a site beside an interstitial Rh atom, at the boundary: its highest hop along [001] moves 6 atoms at once, by 8.9 Å in all, in a cell only 9.7 Å wide, so its barrier may depend on that width.", "r²SCAN": -1.23, "PBEsol": -1.42, "RPBE": -1.18}], "agreement": {"margin": 0.05, "all methods": {"on_each_member's_sign": {"agree": 3, "disagree": 0}, "on_each_pair's_order": {"agree": 2, "disagree": 0, "too_close_to_tell": 1}}, "PBEsol against r²SCAN": {"on_each_member's_sign": {"agree": 3, "disagree": 0}, "on_each_pair's_order": {"agree": 2, "disagree": 0, "too_close_to_tell": 1}, "mean_difference": -0.203, "mean_absolute_difference_as_percent_of_the_mean_size": 21.7, "mean_absolute_difference_in_changes_between_members_as_percent_of_their_mean_size": 14.6}, "RPBE against r²SCAN": {"on_each_member's_sign": {"agree": 3, "disagree": 0}, "on_each_pair's_order": {"agree": 2, "disagree": 0, "too_close_to_tell": 1}, "mean_difference": 0.0133, "mean_absolute_difference_as_percent_of_the_mean_size": 4.3, "mean_absolute_difference_in_changes_between_members_as_percent_of_their_mean_size": 9.4}}}, {"quantity": "activation energy of that mover's dilute flux in the easiest direction less the perfect crystal's, in eV (with the segregation energy counted)", "methods_and_checks": ["r²SCAN forms and saddles in the DFT code, from a learned potential's search, with the other methods as single points on those structures, scaled to their own lattices. They're at 0 K, with one defect in a small periodic cell. Each activation energy counts from the lowest state in its own cell, so a boundary that binds the mover can have a higher one than the crystal and still carry more. H, B, C, N and O were made to travel only as interstitials. This sort missed its lab check, of activation energies in metals. Differences between guests in one metal were off by 0.41 eV, or 148% of their measured size. Differences between metals' self-diffusion were off by 0.50 eV, or 54% of their measured size. Most guests' measurements are of the triple product, which includes segregation, and were compared with the route's top over the guest in the perfect crystal. The median of three of our higher-energy boundaries stood for a polycrystal. Each was taken in its easiest direction, though a real polycrystal needs the harder ones too."], "members": [{"member": "Σ11 (113)[1-10] symmetric tilt boundary", "r²SCAN": -0.93, "PBEsol": -1.06, "RPBE": -0.9}, {"member": "Σ5 (210)[001] symmetric tilt boundary", "r²SCAN": -2.79, "PBEsol": -3.06, "RPBE": -2.6}, {"member": "Σ5 (310)[001] symmetric tilt boundary", "note": "For Se as an interstitial, or on a site beside an interstitial Rh atom, at the boundary: its highest hop along [001] moves 6 atoms at once, by 8.9 Å in all, in a cell only 9.7 Å wide, so its barrier may depend on that width.", "r²SCAN": -2.58, "PBEsol": -2.72, "RPBE": -2.36}], "agreement": {"margin": 0.05, "all methods": {"on_each_member's_sign": {"agree": 3, "disagree": 0}, "on_each_pair's_order": {"agree": 3, "disagree": 0}}, "PBEsol against r²SCAN": {"on_each_member's_sign": {"agree": 3, "disagree": 0}, "on_each_pair's_order": {"agree": 3, "disagree": 0}, "mean_difference": -0.18, "mean_absolute_difference_as_percent_of_the_mean_size": 8.6, "mean_absolute_difference_in_changes_between_members_as_percent_of_their_mean_size": 7.5}, "RPBE against r²SCAN": {"on_each_member's_sign": {"agree": 3, "disagree": 0}, "on_each_pair's_order": {"agree": 3, "disagree": 0}, "mean_difference": 0.147, "mean_absolute_difference_as_percent_of_the_mean_size": 7.0, "mean_absolute_difference_in_changes_between_members_as_percent_of_their_mean_size": 10.2}}}]}